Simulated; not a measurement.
{"formula": "Li5ThO5", "space_group": "C2/m", "property": "band gap", "method": {"name": "HSE06, without phonons or spin–orbit coupling", "program": "dft", "known_error": "We have no test on such magnets, and in our tests on 44 magnetic insulators of 3d metals HSE06 missed the measured gap by 0.7 eV on average."}, "notes": ["The least direct gap is taken within one spin.", "HSE06's band edges were sought on its k-mesh, at points where the ground state's bands lie at or near their edges, and where its own levels pointed to a narrower gap. So a place that symmetry doesn't fix is usually taken from those bands, and is only rough.", "HSE06 with spin–orbit coupling isn't set up here for magnets.", "Spin–orbit coupling, which is left out, may change this gap.", "Coordinates of k are in the reciprocal axes of the conventional cell.", "The remaining notes are on the crystal's structure and ground state.", "r²SCAN can give a metal moments that are too large, or that the real one lacks, and can choose the wrong order."], "caution": "The crystal's structure or ground state is in some doubt; see the notes after the results.", "values": {"band_gap_eV": 0.43, "gap_type": "indirect", "valence_top_at": "Γ", "conduction_bottom_at": "near k = (1, 0.2, 0)", "least_direct_gap_eV": 0.66, "least_direct_gap_at": "zone-boundary point k = (1, 0, 0)", "band_gap_with_spin_orbit_eV": null, "sizes_of_the_largest_moments_within_atomic_spheres_μB": {"O": 0.39}}, "structure": {"cell": {"a": 10.544, "b": 4.479, "c": 6.284, "beta": 116.26}, "sites": [["Li", "2a", 0, 0, 0], ["Li", "4i", 0.2729, 0, 0.1667], ["Li", "4i", 0.3119, 0, 0.6368], ["Th", "2c", 0, 0, 0.5], ["O", "2d", 0, 0.5, 0.5], ["O", "4i", 0.1445, 0, 0.3097], ["O", "4i", 0.1986, 0, 0.8262]], "relaxed_in": "r²SCAN", "starting_structure": "a guess, made by putting other elements into a known structure and scaling its cell"}, "ground_state": {"method": "r²SCAN", "program": "dft", "energy_above_hull_meV_per_atom": 192, "band_gap_eV": 0.0, "band_gap_with_spin_orbit_eV": 0.0, "magnetic_order": "ferromagnetic", "kind_of_order_is_decided_in_this_method": false}, "notes_on_the_results": {"notes": ["Both edges belong to the minority spin.", "The remaining notes are on the crystal's structure and ground state.", "The magnetic order is undecided, since the lowest states are too close to rank with confidence.", "The ground state's Fermi level lies about 0.4 eV below a gap of about 3.5 eV, with 1 hole between them for every 11 atoms. The crystal's carriers and moments are those of holes in its anions' p bands. A functional without exact exchange spreads such holes too far, and so can a hybrid on the same symmetric structure. A real crystal would probably trap them, on single anions or in bonds between two, and not be a magnetic metal."]}, "run_times": {"this_property": ["HSE06 single point with band energies, 2 runs (11 atoms, 135 k-points, spin-polarised): 19 s (bands at 5 k-points) and 52 s (bands at 10 k-points) on 16 vCPUs."]}}